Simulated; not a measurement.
{"material": "P6₃/mmc CuAlO₂(10-10) on I-42m Cu₂ZnGeSe₄(001)", "family": "junctions of semiconductors and insulators", "design": {"substrate": "Cu2ZnGeSe4", "film": "CuAlO2 P6_3/mmc", "fit": 1}, "method": "One abrupt interface between two stoichiometric slabs in vacuum, at 0 K, with the film strained to the substrate. Indices are on the axes of each space group's standard setting. Each crystal was relaxed beforehand in r²SCAN+rVV10 in VASP. The learned potential PET-MAD ranked its faces and endings, and with D3 chose the arrangement, and but for magnetic metals and some other magnets set the film's thinning and inner displacements and each slab's far face, which DFT holds as they are. r²SCAN+rVV10 in our DFT code (PAW, 480 eV, dipole correction) relaxed up to 6 Å on each side of the interface, and the same atoms of each slab alone, for up to three pairs of endings. The values are those of the pair with the highest work of separation less the cost of its two cuts, which is the potential's less what the bare slabs gain in DFT. Band edges are those of the unstrained bulk crystals in HSE06, plus any spin–orbit shift from r²SCAN in VASP, lined up by the atoms' potentials in each slab's middle, and followed to the interface along any field there.", "check_against_measurements": {"summary": "The valence offsets were compared with published measurements on 103 pairs, whatever face was measured, and the conduction offsets on 40, many of them derived from measured gaps. They were 0.91 and 0.93 eV off (root mean square). Half of the valence offsets were within 0.38 eV, but 19 missed by over 1 eV, and the worst by 3.9 eV. Sorted afterwards, those with a face that is said to be made neutral by a partly filled plane, or with a warning of a field, did no better than predicting no change, and those with a gap of over 6 eV were about 1.2 eV off. The work and the dipole are unchecked. About a fifth of the library was added after this comparison: most of its magnets, ordered alloys and semimetals, every crystal of over 24 atoms, and those with Pr, Nd or a noble gas.", "properties": {"valence offset": {"bar": "missed, with a mean error in a change of 0.92 eV, against a bar of 0.35 and 1.76 for predicting no change", "least_change_taken_as_resolved": "0.95 eV"}, "conduction offset": {"bar": "missed, with a mean error in a change of 0.70 eV, against a bar of 0.35 and 1.42 for predicting no change", "least_change_taken_as_resolved": "0.95 eV"}}}, "warnings": ["Nothing tests how far the two crystals would react in time, or whether this interface could be grown. Other faces, endings or oxygen contents can give very different values."], "caution": "Some of these results are doubtful; see the notes after them.", "substrate": {"formula": "Cu2ZnGeSe4", "space_group": "I-42m", "lattice_lengths_A": [5.562, 5.562, 11.136], "face": "(001)", "cells_in_the_ending": 1, "outer_planes_before_relaxing": "Cu, Se₂ at 1.3 Å, ZnGe at 2.8 Å (the cut goes through a plane of Cu₂, and leaves it partly filled, with Cu)", "on_the_relaxed_bare_face": "each element's outermost atom lies at a depth of 0.0 Å for Cu, 0.2 Å for Se, 1.6 Å for Zn and 1.7 Å for Ge", "hse06_gap_eV": 0.8, "r2scan_rvv10_gap_without_spin_orbit_coupling_eV": 0.11, "spin_orbit_coupling_included": true, "bare_ionisation_energy_eV": 5.18, "bare_electron_affinity_eV": 4.38}, "film": {"formula": "CuAlO2", "space_group": "P6_3/mmc", "lattice_lengths_A": [2.834, 2.834, 11.297], "face": "(10-10)", "cells_in_the_ending": 1, "outer_planes_before_relaxing": "CuO₂, Al₂ at 0.8 Å, CuO₂ at 1.6 Å, CuO₂ at 2.5 Å", "on_the_relaxed_bare_face": "each element's outermost atom lies at a depth of 0.0 Å for Cu, 0.0 Å for O and 0.9 Å for Al", "note": "The lattice lengths are the unstrained crystal's, and the bare levels the strained film's.", "hse06_gap_eV": 3.5, "r2scan_rvv10_gap_without_spin_orbit_coupling_eV": 2.26, "spin_orbit_coupling_included": true, "bare_ionisation_energy_eV": 6.33, "bare_electron_affinity_eV": 2.82}, "fit": "2 cells of CuAlO₂(10-10) on 2 of Cu₂ZnGeSe₄(001), with [1-210] along [100], in 61.9 Å² and 192 atoms; the film is strained by −1.5% and −1.9% in the plane and +0.9% along its normal", "values": {"valence_offset_eV": -1.87, "conduction_offset_eV": 0.84, "work_of_separation_J_per_m2": 0.44, "shortest_distance_across_A": 2.17, "interface_dipole_eV": -0.72, "alignment": "straddling (type I), with the lower conduction edge in Cu₂ZnGeSe₄ and the higher valence edge in Cu₂ZnGeSe₄"}, "standard_errors": {}, "definitions": {"valence_offset_eV": "The film's valence edge less the substrate's.", "conduction_offset_eV": "The film's conduction edge less the substrate's.", "work_of_separation_J_per_m2": "The energy to part the interface into two relaxed slabs, with the film still strained.", "shortest_distance_across_A": "The shortest distance between an atom of the substrate and one of the film.", "interface_dipole_eV": "How far joining raises the film's levels against the substrate's, from where a common vacuum level puts them."}, "search": ["the learned potential PET-MAD, with D3's dispersion, relaxed 32 placings, and has a work of separation of 0.44 J/m² for this one", "Cu₂ZnGeSe₄ ends, before relaxing and in one cell of its face, in Cu, Se₂ at 1.3 Å, ZnGe at 2.8 Å (the cut goes through a plane of Cu₂, and leaves it partly filled, with Cu)", "CuAlO₂ ends, before relaxing and in one cell of its face, in CuO₂, Al₂ at 0.8 Å, CuO₂ at 1.6 Å, CuO₂ at 2.5 Å"], "other_endings": [], "bonding": "shortest distance across 2.17 Å (O–Cu, the film's atom first); contacts within 1.17 times their covalent radii and 0.7 Å of both atoms' shortest: O–Cu 3.2 per nm² at 2.17–2.18 Å", "structure": {"cell_A": [[5.562, 0.0, 0.0], [0.0, 11.123, 0.0], [0.0, 0.0, 56.0]], "symbols": "Cu Se Se Zn Ge Se Se Cu Cu Se Se Zn Ge Se Se Cu Cu Se Se Zn Ge Se Se Cu Cu Se Se Zn Ge Se Se Cu Cu Se Se Zn Ge Se Se Cu Cu Se Se Zn Ge Se Se Cu Cu Se Se Zn Ge Se Se Cu Cu Se Se Zn Ge Se Se Cu Cu O O Al Al Cu O O Cu O O Al Al Cu O O Cu O O Al Al Cu O O Cu O O Al Al Cu O O Cu O O Al Al Cu O O Cu O O Al Al Cu O O Cu O O Al Al Cu O O Cu O O Al Al Cu O O Cu O O Al Al Cu O O Cu O O Al Al Cu O O Cu O O Al Al Cu O O Cu O O Al Al Cu O O Cu O O Al Al Cu O O Cu O O Al Al Cu O O Cu O O Al Al Cu O O Cu O O Al Al Cu O O", "substrate_atoms": 64, "positions_from_the_learned_potential_A": [[2.78, 5.58, 7.21], [1.17, 4.06, 7.4], [4.4, 1.51, 7.4], [2.78, 2.78, 8.81], [5.56, 5.56, 8.87], [4.18, 4.2, 10.3], [1.37, 1.36, 10.3], [5.56, 2.78, 11.65], [2.78, 5.56, 11.65], [4.14, 1.42, 12.99], [1.42, 4.14, 12.99], [5.56, 5.56, 14.43], [2.78, 2.78, 14.43], [1.42, 1.42, 15.87], [4.14, 4.14, 15.87], [2.78, 5.56, 17.21], [5.56, 2.78, 17.21], [1.36, 4.2, 18.56], [4.2, 1.36, 18.56], [2.78, 2.78, 20.0], [5.56, 5.56, 20.0], [4.2, 4.2, 21.44], [1.36, 1.36, 21.44], [0.07, 2.85, 22.78], [2.78, 5.56, 22.82], [4.15, 1.5, 24.05], [1.4, 4.19, 24.21], [0.0, 0.01, 25.42], [2.79, 2.78, 25.58], [1.56, 1.21, 26.86], [3.99, 4.19, 27.14], [5.46, 2.55, 27.68], [2.78, 0.02, 7.21], [1.17, 9.62, 7.4], [4.4, 7.07, 7.4], [2.78, 8.34, 8.81], [5.56, 11.12, 8.87], [4.18, 9.76, 10.3], [1.37, 6.92, 10.3], [5.56, 8.34, 11.65], [2.78, 11.12, 11.65], [4.14, 6.98, 12.99], [1.42, 9.71, 12.99], [5.56, 11.12, 14.43], [2.78, 8.34, 14.43], [1.42, 6.98, 15.87], [4.14, 9.71, 15.87], [2.78, 11.12, 17.21], [5.56, 8.34, 17.21], [1.36, 9.76, 18.56], [4.2, 6.92, 18.56], [2.78, 8.34, 20.0], [5.56, 11.12, 20.0], [4.2, 9.76, 21.44], [1.36, 6.92, 21.44], [5.5, 8.28, 22.78], [2.78, 0.0, 22.81], [4.17, 6.93, 24.21], [1.42, 9.63, 24.06], [0.01, 5.56, 25.77], [2.78, 8.35, 25.58], [1.59, 6.93, 27.14], [4.01, 9.92, 26.87], [0.11, 8.57, 27.67], [4.2, 5.54, 48.79], [4.19, 7.39, 48.74], [4.2, 3.69, 48.74], [0.02, 8.13, 47.9], [0.03, 2.95, 47.9], [1.41, 11.1, 47.08], [1.41, 9.26, 47.17], [1.42, 1.82, 47.17], [0.02, 5.54, 46.2], [0.02, 7.37, 46.2], [0.03, 3.71, 46.2], [4.19, 8.34, 45.43], [4.2, 2.74, 45.43], [0.03, 11.1, 44.61], [0.02, 9.28, 44.6], [0.03, 1.8, 44.6], [4.2, 5.54, 43.77], [4.2, 7.38, 43.77], [4.2, 3.7, 43.77], [0.03, 8.32, 42.94], [0.03, 2.76, 42.95], [1.42, 11.1, 42.12], [1.42, 9.27, 42.12], [1.42, 1.81, 42.12], [0.03, 5.54, 41.29], [0.02, 7.37, 41.29], [0.03, 3.71, 41.29], [4.2, 8.32, 40.47], [4.2, 2.76, 40.47], [0.03, 11.1, 39.64], [0.03, 9.27, 39.64], [0.03, 1.81, 39.64], [4.2, 5.54, 38.81], [4.2, 7.37, 38.82], [4.2, 3.71, 38.82], [0.03, 8.32, 37.99], [0.03, 2.76, 37.99], [1.42, 11.1, 37.17], [1.42, 9.27, 37.16], [1.42, 1.81, 37.17], [0.03, 5.54, 36.34], [0.02, 7.37, 36.34], [0.03, 3.71, 36.34], [4.2, 8.32, 35.51], [4.2, 2.76, 35.52], [0.03, 11.1, 34.69], [0.03, 9.26, 34.69], [0.03, 1.82, 34.69], [4.2, 5.54, 33.84], [4.2, 7.36, 33.85], [4.2, 3.72, 33.85], [0.03, 8.3, 33.04], [0.02, 2.78, 33.04], [1.42, 11.1, 32.24], [1.41, 9.27, 32.24], [1.41, 1.8, 32.25], [0.02, 5.54, 31.37], [0.02, 7.38, 31.27], [0.02, 3.69, 31.27], [4.18, 8.48, 30.57], [4.18, 2.61, 30.57], [0.02, 11.1, 29.66], [0.03, 9.23, 29.69], [0.01, 1.85, 29.69], [1.42, 5.54, 48.79], [1.41, 7.39, 48.74], [1.42, 3.69, 48.74], [2.8, 8.13, 47.9], [2.81, 2.95, 47.9], [4.19, 11.1, 47.08], [4.19, 9.26, 47.17], [4.2, 1.82, 47.17], [2.8, 5.54, 46.2], [2.8, 7.37, 46.2], [2.81, 3.71, 46.2], [1.41, 8.34, 45.43], [1.42, 2.74, 45.43], [2.81, 11.1, 44.61], [2.8, 9.28, 44.6], [2.81, 1.8, 44.6], [1.42, 5.54, 43.77], [1.42, 7.38, 43.77], [1.42, 3.7, 43.77], [2.81, 8.32, 42.94], [2.81, 2.76, 42.95], [4.2, 11.1, 42.12], [4.2, 9.27, 42.12], [4.2, 1.81, 42.12], [2.81, 5.54, 41.29], [2.8, 7.37, 41.29], [2.81, 3.71, 41.29], [1.42, 8.32, 40.47], [1.42, 2.76, 40.47], [2.81, 11.1, 39.64], [2.81, 9.27, 39.64], [2.81, 1.81, 39.64], [1.42, 5.54, 38.81], [1.41, 7.37, 38.82], [1.42, 3.71, 38.82], [2.81, 8.32, 37.99], [2.81, 2.76, 37.99], [4.2, 11.1, 37.17], [4.2, 9.27, 37.16], [4.2, 1.81, 37.17], [2.81, 5.54, 36.34], [2.8, 7.37, 36.34], [2.81, 3.71, 36.34], [1.42, 8.32, 35.51], [1.42, 2.76, 35.52], [2.81, 11.1, 34.69], [2.81, 9.26, 34.68], [2.8, 1.82, 34.69], [1.42, 5.54, 33.84], [1.41, 7.36, 33.85], [1.41, 3.71, 33.85], [2.81, 8.3, 33.04], [2.8, 2.77, 33.04], [4.19, 11.1, 32.24], [4.2, 9.27, 32.25], [4.2, 1.81, 32.24], [2.8, 5.54, 31.39], [2.81, 7.37, 31.3], [2.8, 3.7, 31.3], [1.43, 8.46, 30.57], [1.43, 2.59, 30.58], [2.81, 11.1, 29.6], [2.8, 9.24, 29.73], [2.81, 1.83, 29.74]], "relaxed_positions_A": [[2.78, 5.58, 7.21], [1.17, 4.06, 7.4], [4.4, 1.51, 7.4], [2.78, 2.78, 8.81], [5.56, 5.56, 8.87], [4.18, 4.2, 10.3], [1.37, 1.36, 10.3], [5.56, 2.78, 11.65], [2.78, 5.56, 11.65], [4.14, 1.42, 12.99], [1.42, 4.14, 12.99], [5.56, 5.56, 14.43], [2.78, 2.78, 14.43], [1.42, 1.42, 15.87], [4.14, 4.14, 15.87], [2.78, 5.56, 17.21], [5.56, 2.78, 17.21], [1.36, 4.2, 18.56], [4.2, 1.36, 18.56], [2.78, 2.78, 20.0], [5.56, 5.56, 20.0], [4.2, 4.2, 21.44], [1.36, 1.36, 21.44], [0.06, 2.84, 22.77], [2.78, 5.56, 22.8], [4.15, 1.49, 24.04], [1.4, 4.19, 24.2], [0.0, 0.0, 25.4], [2.79, 2.78, 25.57], [1.55, 1.21, 26.87], [3.98, 4.21, 27.15], [5.47, 2.58, 27.65], [2.78, 0.02, 7.21], [1.17, 9.62, 7.4], [4.4, 7.07, 7.4], [2.78, 8.34, 8.81], [5.56, 11.12, 8.87], [4.18, 9.76, 10.3], [1.37, 6.92, 10.3], [5.56, 8.34, 11.65], [2.78, 11.12, 11.65], [4.14, 6.98, 12.99], [1.42, 9.71, 12.99], [5.56, 11.12, 14.43], [2.78, 8.34, 14.43], [1.42, 6.98, 15.87], [4.14, 9.71, 15.87], [2.78, 11.12, 17.21], [5.56, 8.34, 17.21], [1.36, 9.76, 18.56], [4.2, 6.92, 18.56], [2.78, 8.34, 20.0], [5.56, 11.12, 20.0], [4.2, 9.76, 21.44], [1.36, 6.92, 21.44], [5.5, 8.28, 22.77], [2.78, 0.0, 22.79], [4.17, 6.93, 24.2], [1.42, 9.63, 24.04], [0.0, 5.56, 25.75], [2.78, 8.35, 25.57], [1.59, 6.91, 27.15], [4.02, 9.92, 26.87], [0.1, 8.54, 27.64], [4.19, 5.54, 48.78], [4.19, 7.38, 48.73], [4.19, 3.69, 48.73], [0.02, 8.13, 47.88], [0.02, 2.95, 47.88], [1.41, 11.1, 47.06], [1.41, 9.26, 47.15], [1.41, 1.82, 47.15], [0.02, 5.54, 46.18], [0.02, 7.37, 46.18], [0.02, 3.71, 46.18], [4.19, 8.34, 45.41], [4.19, 2.74, 45.41], [0.02, 11.1, 44.6], [0.02, 9.28, 44.59], [0.02, 1.8, 44.59], [4.19, 5.54, 43.75], [4.19, 7.38, 43.75], [4.19, 3.7, 43.75], [0.02, 8.32, 42.93], [0.02, 2.76, 42.93], [1.41, 11.1, 42.1], [1.41, 9.27, 42.1], [1.41, 1.81, 42.1], [0.02, 5.54, 41.27], [0.02, 7.37, 41.28], [0.02, 3.71, 41.28], [4.19, 8.32, 40.45], [4.19, 2.76, 40.45], [0.02, 11.1, 39.63], [0.02, 9.27, 39.62], [0.02, 1.81, 39.63], [4.19, 5.54, 38.8], [4.19, 7.37, 38.8], [4.2, 3.71, 38.8], [0.02, 8.32, 37.97], [0.02, 2.76, 37.98], [1.41, 11.1, 37.15], [1.41, 9.27, 37.15], [1.41, 1.81, 37.15], [0.02, 5.54, 36.32], [0.02, 7.37, 36.33], [0.02, 3.71, 36.32], [4.19, 8.32, 35.5], [4.19, 2.76, 35.5], [0.02, 11.1, 34.67], [0.02, 9.26, 34.67], [0.02, 1.82, 34.67], [4.19, 5.54, 33.83], [4.19, 7.36, 33.84], [4.19, 3.72, 33.84], [0.02, 8.3, 33.02], [0.02, 2.78, 33.02], [1.41, 11.1, 32.23], [1.41, 9.27, 32.23], [1.41, 1.81, 32.23], [0.02, 5.54, 31.36], [0.02, 7.38, 31.27], [0.02, 3.7, 31.28], [4.18, 8.49, 30.56], [4.18, 2.61, 30.55], [0.02, 11.1, 29.65], [0.03, 9.24, 29.7], [0.01, 1.84, 29.7], [1.41, 5.54, 48.78], [1.41, 7.38, 48.73], [1.41, 3.69, 48.73], [2.8, 8.13, 47.88], [2.8, 2.95, 47.88], [4.19, 11.1, 47.06], [4.19, 9.26, 47.15], [4.19, 1.82, 47.15], [2.8, 5.54, 46.18], [2.8, 7.37, 46.18], [2.8, 3.71, 46.18], [1.41, 8.34, 45.41], [1.41, 2.74, 45.41], [2.8, 11.1, 44.6], [2.8, 9.28, 44.59], [2.8, 1.8, 44.59], [1.41, 5.54, 43.75], [1.41, 7.38, 43.75], [1.41, 3.7, 43.75], [2.8, 8.32, 42.93], [2.8, 2.76, 42.93], [4.19, 11.1, 42.1], [4.19, 9.27, 42.1], [4.19, 1.81, 42.1], [2.8, 5.54, 41.27], [2.8, 7.37, 41.28], [2.8, 3.71, 41.28], [1.41, 8.32, 40.45], [1.41, 2.76, 40.45], [2.8, 11.1, 39.63], [2.8, 9.27, 39.62], [2.8, 1.81, 39.63], [1.41, 5.54, 38.8], [1.41, 7.37, 38.8], [1.41, 3.71, 38.8], [2.8, 8.32, 37.97], [2.8, 2.76, 37.98], [4.19, 11.1, 37.15], [4.19, 9.27, 37.15], [4.19, 1.81, 37.15], [2.8, 5.54, 36.32], [2.8, 7.37, 36.33], [2.8, 3.71, 36.32], [1.41, 8.32, 35.5], [1.41, 2.76, 35.5], [2.8, 11.1, 34.67], [2.8, 9.26, 34.67], [2.8, 1.82, 34.67], [1.41, 5.54, 33.83], [1.41, 7.36, 33.84], [1.41, 3.72, 33.84], [2.8, 8.3, 33.02], [2.8, 2.78, 33.02], [4.19, 11.1, 32.23], [4.2, 9.27, 32.23], [4.2, 1.81, 32.23], [2.8, 5.54, 31.38], [2.81, 7.37, 31.3], [2.8, 3.71, 31.3], [1.43, 8.46, 30.55], [1.42, 2.59, 30.56], [2.8, 11.1, 29.61], [2.8, 9.25, 29.74], [2.81, 1.83, 29.74]], "largest_force_eV_per_A": 0.033}, "notes_on_the_results": {"known_limit": "Our DFT code often warns that a k-mesh, which is shifted off Γ, lacks the crystal's symmetry. For 107 bulk crystals with that warning, the HSE06 gaps were within 0.1 eV of VASP's. Its effect on the slabs is untested. ", "warnings": ["Cu₂ZnGeSe₄'s bare levels, and so the dipole, are those of its partly filled plane, and may be far from a real surface's. So may the line-up, where the crystals hardly bond."]}, "run_times": ["structure search with the learned potential PET-MAD and D3 (192 atoms): 571 s on 16 vCPUs (AMD EPYC).", "r²SCAN+rVV10 potentials and edges of a bulk crystal in our DFT code, 2 runs (8 atoms): 6 to 9 s each on 16 vCPUs (Intel Xeon).", "HSE06 band edges of a bulk crystal in our DFT code, 2 runs (8 atoms): 10 to 12 s each on 16 vCPUs (AMD EPYC, Intel Xeon).", "r²SCAN+rVV10 relaxation of a slab in our DFT code, 3 runs (64 to 192 atoms): 155 to 785 s each on 16 vCPUs (AMD EPYC, Intel Xeon).", "r²SCAN+rVV10 single point of a slab in our DFT code, 3 runs (64 to 192 atoms): 51 to 259 s each on 16 vCPUs (AMD EPYC)."]}